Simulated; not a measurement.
{"reaction": "ReCl5 + SiF2 → Re(SiClF2)Cl4", "what": "Insertion in the gas: SiF2 inserts into the Re–Cl bond.", "about": "One reaction of two uncharged molecules in the gas. The first is a precursor for atomic layer or chemical vapour deposition, a fragment of one or the product of its earlier exchanges, and the other a co-reactant, etchant, by-product or radical that it may meet. Such reactions run where doses overlap, and are only analogues of those on a surface. The reaction was listed by rule, so the same pair may react faster in another way, and its molecules may never have been made. Each is taken as a monomer, though some, such as BH3 and many of Al's, dimerise. Formulas show which atoms are joined, and no multiple bonds.", "method": {"program": "PySCF 2.15.1, in Gaussian basis sets with density fitting. Elements beyond Kr have scalar-relativistic core potentials, and lighter ones no relativity.", "search": "The learned potential OrbMol-v2 searched each molecule's shapes, conformers and spins. It sought the path from random guesses with the bonds half made, and by drawing the free molecules together, and followed each saddle down on both sides. Isomers of one complex are taken to interconvert freely.", "structures": "The lowest few forms of each molecule and the lowest path's saddles were relaxed in ωB97X-D3(BJ), in def2-TZVP with def2-SVP on C and H. So were that path's intermediates, and the reactants' complex and the deepest one where the potential binds them by over 34 kJ/mol, in one whole spin. That functional also gave the harmonic vibrations (by finite differences), the dipoles, the Mayer bond orders and the Hirshfeld charges, whose free atoms are spherical, spin-restricted Hartree–Fock ones.", "energies": "Single points on those structures in def2-TZVPD, with no counterpoise correction. ωB97M-V is the main method, and each molecule has the spin that is lowest in it. Open shells are unrestricted, and so is a singlet saddle, pair's complex or molecule with a partly filled d shell, where ωB97X-D3(BJ) finds that lower. Those states were tested for stability only in that functional, from which the others start. The d⁰ molecules of Cr, Ru and Os were tested too, unless a doubt says otherwise, but are taken as open shells only where all four functionals prefer that by 8 kJ/mol or more, since exact exchange favours it. Other singlet molecules are restricted and untested. r²SCAN has no exact exchange, and usually puts barriers too low. Spin–orbit coupling is left out, but for the levels of free O, OH and halogen atoms, which are from separate first-order PBE0 runs in our DFT code.", "CCSD(T)": "On restricted Hartree–Fock orbitals with a frozen core, in def2-TZVPP, plus MP2's change on going to def2-QZVPP. It isn't extrapolated to a complete basis. Transition metals' outer s and p shells, and the d shells of Ga to Br and In to I, are correlated in these valence bases with no counterpoise correction, which overbinds their saddles and complexes (by up to 26 kJ/mol, or 39%, in a few tests in MP2).", "thermal_terms": "Ideal gases at 1 bar, of rigid rotors with unscaled harmonic vibrations, each in one conformer. The entropy of modes under about 100 cm⁻¹ is damped by Grimme's formula. All the methods share these terms.", "rates": "Transition-state theory from the free reactants over each saddle, with Eckart's tunnelling. That is in series with their meeting, as hard spheres 5 Å across, and with the products' parting, by detailed balance with such a meeting (or for a single product, with its falling apart at kT/h). They're forward rates, in the limit of high pressure, with any complex in a steady state. An error of 10 kJ/mol changes one eightfold at 300 °C. The shared entropies' error can be tenfold too, and isn't in the spread."}, "known_errors": ["Against measurements on small molecules, ωB97M-V missed three of our five marks. Its reaction enthalpies are off by 7 kJ/mol on average (8%) in 27 cases with no transition metal, which passed, and by 20 (24%) in 14 with one, which missed. Its 16 rates of abstraction are off threefold on average, which passed. Its 12 other rates are off twentyfold, and their changes between like cases by 106%, which missed. The worst are its only two of transition metals: Ti(NMe2)4 with NH3 is ten million times too slow, for no known reason, and Fe(CO)4 with H2, which changes spin, 20,000 times too fast. Its 20 activation energies are off by 7 kJ/mol (42%), which missed. In that order CCSD(T), which lacks that Ti case, is off by 6%, 16%, elevenfold, eightfold and 21%. Four more cases have no calculated rate. Nearly all the rates are of silanes and germanes, and none is of Mo, W, Ru, Rh or Ir, nor of an exchange between centres, a silylation, an addition to an oxo or a transfer of O.", "DFT refines only the potential's lowest saddle for a stage, unless that fails. "], "molecules": {"ReCl5": {"spin": "triplet", "other_spins_over_it_kJ_mol": {"singlet, as one determinant that mixes spins (⟨S²⟩ is 1.00 in ωB97M-V), so the pure spin's gap can be twice this": {"ωB97M-V": 32.3, "PW6B95-D3(BJ)": 27.5, "PBE0-D3(BJ)": 29.9, "r²SCAN-D4": 32.7}}, "reacting_bonds": ["Re–Cl 2.29 Å, order 1.04"], "charges_e": ["Re +0.46"], "dipole_D": 0.01, "symmetry_number": 6}, "SiF2": {"spin": "singlet", "dipole_D": 1.09, "symmetry_number": 2}, "Re(SiClF2)Cl4": {"spin": "triplet", "other_spins_over_it_kJ_mol": {"singlet, as one determinant that mixes spins (⟨S²⟩ is 1.01 in ωB97M-V), so the pure spin's gap can be twice this": {"ωB97M-V": 29.5, "PW6B95-D3(BJ)": 24.0, "PBE0-D3(BJ)": 26.7, "r²SCAN-D4": 28.6}}, "reacting_bonds": ["Re–Si 2.42 Å, order 1.00", "Si–Cl 2.01 Å, order 1.25"], "charges_e": ["Re +0.37", "Si +0.39"], "dipole_D": 1.34, "symmetry_number": 1}}, "the_parted_bond_in_the_product": "Re–Cl 3.67 Å, order 0.04", "reaction_enthalpy_at_298_K_kJ_mol": {"ωB97M-V": -189.6, "PW6B95-D3(BJ)": -196.9, "PBE0-D3(BJ)": -207.2, "r²SCAN-D4": -215.1, "CCSD(T)": -197.6, "range": "25.5 kJ/mol, 13% of their mean size", "signs": "agree"}, "of_which_zero_point_kJ_mol": 7.4, "reaction_entropy_at_298_K_J_mol_K": -153.9, "ωB97M-V_reaction_free_energy_at_1_bar_kJ_mol": {"100 °C": -131.3, "200 °C": -114.7, "300 °C": -98.1, "400 °C": -81.6}, "paths": [{"whole_spin": "triplet", "tries": 192, "path": "The lowest that one search found. A lower one may exist.", "stages": [{"no_barrier": "On the potential the free reactants can fall together into the product with no barrier. ωB97X-D3(BJ) single points at 17 places on that approach, from -12 to -231 kJ/mol over those molecules in their lowest spins, show none over 4 kJ/mol, though one between two of them wouldn't show, and that functional and basis tend to bind more than ωB97M-V does."}], "lowest_complexes_found": [{"what": "the reactants' complex", "enthalpy_over_the_free_reactants_at_298_K_kJ_mol": {"ωB97M-V": -18.9, "PW6B95-D3(BJ)": -23.1, "PBE0-D3(BJ)": -23.1, "r²SCAN-D4": -23.6, "range": "4.7 kJ/mol, 21% of their mean size", "signs": "agree"}, "entropy_at_298_K_J_mol_K": -138.4, "parting": ["Re–Cl 2.34 Å, order 0.86"], "forming": ["Re–Si 4.15 Å, order 0.00", "Si–Cl 2.84 Å, order 0.20"], "charge_on_the_first_reactants_atoms_e": 0.16, "spin_on_them": 1.98}]}], "doubts": ["A single product has to lose its energy in collisions, so at a reactor's low pressure the rate can be far lower, or the product may fall apart in another way.", "An open 5d shell has strong spin–orbit coupling, which is left out, and can move these energies by tens of kJ/mol.", "Some of these results are doubtful; see the notes after them."], "notes_on_the_results": {"doubts": ["The path here may go through as narrow a pass, whose entropy its ceiling leaves out, so the real rate may be as low as that."]}, "run_times": ["search over shapes, conformers and spins, with the learned potential OrbMol-v2, 3 runs (3 to 9 atoms): 10 to 72 s each on 4 vCPUs (AMD EPYC).", "ωB97X-D3(BJ) relaxations and vibrations, and single points in four functionals, in PySCF, 2 runs (6 to 9 atoms): 3,505 to 6,959 s each on 16 vCPUs (AMD EPYC, Intel Xeon).", "ωB97X-D3(BJ) relaxations and vibrations, and single points in four functionals, in PySCF (3 atoms): 40 s on 4 vCPUs (AMD EPYC).", "search for a reaction's path, with the learned potential OrbMol-v2, 2 runs (9 atoms): 170 to 198 s each on 16 vCPUs (AMD EPYC).", "ωB97X-D3(BJ) saddle search and vibrations, and single points in four functionals, in PySCF (9 atoms): 4,136 s on 16 vCPUs (AMD EPYC).", "ωB97X-D3(BJ) relaxation of a complex, its vibrations, and single points in four functionals, in PySCF, 2 runs (9 atoms): 1,630 to 6,172 s each on 16 vCPUs (AMD EPYC, Intel Xeon).", "CCSD(T) in a triple-zeta basis, and MP2 in that and a quadruple-zeta one, in PySCF, 2 runs (9 atoms): 14,615 to 23,078 s each on 32 vCPUs (AMD EPYC).", "ωB97X-D3(BJ) single points along a path, in PySCF (9 atoms): 2,675 s on 16 vCPUs (AMD EPYC).", "CCSD(T) in a triple-zeta basis, and MP2 in that and a quadruple-zeta one, in PySCF (6 atoms): 4,475 s on 16 vCPUs (AMD EPYC).", "CCSD(T) in a triple-zeta basis, and MP2 in that and a quadruple-zeta one, in PySCF (3 atoms): 43 s on 4 vCPUs (AMD EPYC)."]}